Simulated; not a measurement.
{"material": "amorphous Ge₃₉Ga₁₃Se₄₈", "family": "chalcogenide glasses", "design": {"Ge": 39, "As": 0, "Sb": 0, "Si": 0, "Ga": 13, "chalcogens": {"Se": 100}}, "nominal_atomic_percent": {"Ge": 39, "Ga": 13, "Se": 48.0}, "method": "One small cell of this glass, which a learned potential quenched from the melt. r²SCAN-D3 in the DFT code relaxed the atoms without spin, in a cell whose volume the potential had set, and HSE06 was run on the result. A gap lies between a cell's highest filled and lowest empty levels at Γ. The gap without tail states leaves about four orbitals per hundred atoms out of each band. The formation energy is from the elements' crystals, with no correction. The quench is many orders of magnitude faster than any real melt's, and the glass has no hydrogen or pores, so a deposited film may be denser or lighter. This composition may crystallise or unmix when it is really melted. In tests r²SCAN-D3 lowered the potential's resting cells by 20 to 75 meV/atom, so the potential's structures are approximate.", "check_against_measurements": "None of these values has been checked against measurements.", "atoms_in_the_cell": {"Ga": 10, "Ge": 30, "Se": 37}, "shows_crystalline_order": false, "formation_energy_ev_per_atom": -0.218, "r2scan_gap_ev": 0.519, "r2scan_gap_without_tail_states_ev": 1.522, "hse06_gap_ev": 0.805, "hse06_gap_without_tail_states_ev": 1.893, "relaxation": {"converged": true, "steps": 27, "energy_change_ev": -3.257, "largest_force_left_ev_per_angstrom": 0.04}, "structure_from_the_learned_potential": {"cubic_cell_side_angstrom": 12.682, "positions_angstrom": {"Ga": [[0.061, 5.137, 2.834], [1.25, 5.224, 10.076], [8.047, 7.88, 3.225], [6.176, 9.887, 10.718], [7.98, 4.109, 9.827], [2.317, 3.613, 4.912], [5.286, 0.049, 0.155], [9.061, 10.424, 8.265], [2.686, 12.058, 10.407], [5.024, 8.91, 7.182]], "Ge": [[3.568, 6.957, 7.255], [10.384, 6.507, 7.906], [0.312, 9.029, 9.822], [7.55, 0.377, 6.449], [2.217, 7.059, 0.483], [3.582, 3.607, 2.825], [12.031, 1.743, 2.162], [4.305, 1.264, 2.154], [8.115, 5.51, 6.091], [2.703, 11.848, 5.994], [2.662, 2.888, 7.238], [10.729, 9.696, 4.688], [12.339, 10.195, 2.636], [12.39, 10.629, 11.755], [7.226, 3.132, 3.189], [6.149, 6.085, 0.63], [9.633, 11.822, 0.936], [5.764, 0.046, 8.789], [10.726, 2.075, 7.41], [6.976, 10.804, 5.443], [0.814, 12.329, 1.858], [4.554, 7.188, 11.709], [10.877, 3.496, 10.942], [10.615, 3.237, 0.692], [0.555, 1.878, 8.305], [1.3, 7.763, 7.839], [8.186, 2.863, 0.932], [0.819, 7.109, 4.242], [5.649, 4.993, 2.803], [4.159, 4.737, 8.204]], "Se": [[0.205, 5.574, 7.859], [8.034, 11.302, 10.233], [0.91, 12.236, 8.827], [9.422, 2.054, 9.606], [1.644, 8.62, 2.497], [6.294, 6.671, 4.484], [12.611, 3.127, 4.264], [10.14, 7.36, 4.333], [7.706, 0.724, 0.011], [0.417, 8.93, 5.899], [6.744, 4.027, 11.993], [4.584, 10.243, 5.144], [1.994, 11.066, 12.573], [8.094, 7.38, 0.869], [4.383, 10.551, 9.051], [9.845, 5.645, 10.249], [3.65, 5.026, 10.567], [4.199, 1.034, 6.803], [6.544, 4.197, 7.877], [1.939, 4.609, 1.245], [0.346, 7.025, 11.448], [5.326, 10.329, 0.196], [10.649, 8.737, 9.126], [4.335, 1.087, 10.76], [6.371, 7.588, 10.124], [10.274, 0.359, 3.031], [8.89, 3.533, 4.829], [11.131, 9.317, 0.729], [7.525, 8.955, 6.976], [0.556, 2.933, 10.603], [10.789, 5.417, 1.54], [11.309, 0.09, 12.023], [2.949, 6.197, 5.013], [6.157, 1.075, 3.724], [7.974, 10.312, 3.322], [2.693, 12.551, 3.374], [9.907, 12.297, 6.881]]}}, "structure_relaxed_by_dft": {"cubic_cell_side_angstrom": 12.682, "positions_angstrom": {"Ga": [[0.168, 5.304, 2.752], [1.353, 5.216, 10.128], [8.059, 7.818, 2.925], [6.329, 9.704, 10.877], [8.257, 3.823, 10.023], [2.227, 2.865, 4.798], [5.163, 12.624, 0.347], [9.053, 10.253, 8.417], [2.618, 11.814, 10.213], [4.984, 8.862, 7.222]], "Ge": [[3.584, 6.814, 7.019], [10.518, 5.97, 7.992], [0.335, 8.986, 9.548], [7.44, 0.564, 6.48], [2.42, 8.306, 0.118], [3.48, 3.768, 2.848], [11.744, 1.735, 2.684], [4.26, 1.375, 2.282], [8.377, 5.991, 5.734], [2.904, 11.888, 6.014], [2.656, 2.92, 7.259], [10.401, 9.841, 4.715], [12.081, 10.432, 2.661], [11.711, 10.617, 11.569], [7.229, 3.315, 3.125], [6.016, 6.048, 0.397], [9.354, 11.9, 1.366], [5.72, 0.163, 8.886], [10.108, 2.21, 7.729], [6.933, 10.901, 5.438], [0.526, 12.624, 1.626], [4.438, 6.97, 11.263], [11.15, 3.221, 11.274], [10.707, 3.299, 0.998], [0.449, 1.966, 8.251], [1.346, 7.597, 7.703], [8.241, 2.781, 0.972], [1.013, 7.314, 4.01], [5.593, 5.054, 2.659], [4.546, 4.583, 7.827]], "Se": [[0.357, 5.35, 7.875], [8.318, 10.941, 10.545], [0.784, 12.256, 8.805], [9.646, 1.725, 10.167], [1.565, 9.227, 2.651], [6.285, 6.76, 4.243], [12.515, 3.451, 4.375], [10.079, 7.371, 4.164], [7.563, 0.663, 0.101], [0.296, 8.664, 5.858], [6.778, 3.877, 12.01], [4.613, 10.225, 5.113], [1.707, 10.67, 12.13], [7.932, 7.404, 0.597], [4.566, 10.552, 9.09], [10.148, 5.352, 10.468], [3.744, 4.786, 10.238], [4.335, 1.043, 6.983], [7.615, 3.552, 7.8], [1.983, 4.681, 1.253], [0.531, 7.154, 11.321], [5.317, 10.218, 0.301], [10.656, 8.364, 8.888], [4.236, 0.889, 10.865], [6.39, 7.503, 9.925], [9.736, 0.649, 3.435], [8.955, 3.838, 4.603], [11.058, 9.254, 0.805], [7.49, 9.028, 6.925], [0.762, 2.867, 10.656], [10.969, 5.612, 1.329], [11.324, 0.185, 12.644], [3.134, 6.45, 4.685], [6.179, 1.27, 3.766], [8.019, 10.265, 3.347], [2.542, 0.492, 3.844], [9.701, 12.315, 7.112]]}}, "run_times": ["a learned potential's quench at 0.5 K/ps in LAMMPS, 4 melts to a run, 4 runs (400 atoms): 7,775 to 9,912 s each on 4 vCPUs (AMD EPYC).", "a learned potential's quench of 6 small cells in LAMMPS (79 atoms): 303 s on 4 vCPUs (AMD EPYC).", "r²SCAN-D3 relaxation, 6 runs (77 to 79 atoms): 71 to 332 s each on 16 vCPUs (AMD EPYC, Intel Xeon).", "r²SCAN-D3 single point, 6 runs (77 to 79 atoms): 13 to 18 s each on 16 vCPUs (AMD EPYC, Intel Xeon).", "HSE06 single point, 6 runs (77 to 79 atoms): 31 to 58 s each on 16 vCPUs (AMD EPYC, Intel Xeon)."]}